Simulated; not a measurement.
{"formula": "Li2ZrCl6", "space_group": "P-31c", "property": "Bader charges", "method": {"name": "r²SCAN+rVV10, with Bader's analysis of the density", "program": "our DFT code", "known_error": "In our tests on over 100 crystals, our DFT code's and VASP's mean charges of an element differed by 0.01 e in the median, and by about 0.3 e at most, in perchlorates, where our DFT code's match a calculation with all the electrons."}, "notes": ["A Bader charge is not an oxidation state: in a salt it's usually smaller, and in an alloy it also counts how the atoms share the space.", "Our own script averages the atoms' charges, and gives any maximum of the density on a bond between two like atoms of a non-metal or metalloid to those atoms.", "The remaining notes are on the crystal's structure and ground state.", "The gap of a halide in r²SCAN+rVV10 is typically 25 to 35% too narrow, by our tests."], "values": {"mean_charges_e": {"Li": 0.91, "Zr": 2.46, "Cl": -0.71}, "mean_basin_volumes_Å3": {"Li": 3.6, "Zr": 11.5, "Cl": 30.3}}, "structure": {"cell": {"a": 6.308, "c": 11.664}, "sites": [["Li", "2a", 0, 0, 0.25], ["Li", "2c", "1/3", "2/3", 0.25], ["Zr", "2d", "2/3", "1/3", 0.25], ["Cl", "12i", 0.0094, 0.3423, 0.6304]], "relaxed_in": "r²SCAN+rVV10", "starting_structure": "a guess, made by putting other elements into another crystal's structure, and relaxing or resizing it with learned potentials"}, "ground_state": {"method": "r²SCAN+rVV10", "program": "our DFT code", "energy_above_hull_meV_per_atom": 0, "magnetic_order": "none"}, "notes_on_the_results": {"notes": ["The remaining notes are on the crystal's structure and ground state.", "An estimate puts this formula's other structure higher. It rests on a stored DFT result in our DFT code's r²SCAN, shifted by a fit to the scale of our DFT code's r²SCAN+rVV10. Only the shift depends on a structure that a learned potential relaxed."]}, "run_times": {"this_property": ["Our DFT code, r²SCAN+rVV10 single point with Bader charges (18 atoms, 144 k-points): 5 s on 16 vCPUs (AMD EPYC)."]}}